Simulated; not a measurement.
{"formula": "Cu3O4", "space_group": "P2_1/c", "property": "plasma frequency and Fermi velocity", "method": {"name": "r²SCAN", "program": "The DFT code and BoltzTraP2 26.3.1", "known_error": "In our tests on 28 metals, its plasma frequencies missed the measured ones by 13% in the median and were mostly too high, most of all in the magnets Fe and FeSn, at 1.7 and 2.6 times the measured."}, "notes": ["BoltzTraP2 interpolated the bands from 456 irreducible k-points. The sums over the Fermi surface are at 300 K, without spin–orbit coupling. The plasma frequency is Drude's, unscreened. All electrons are taken to have one mean free path λ, which isn't calculated. Correlations that make electrons heavier are left out.", "These are the figures of the magnetic order that is given, and can change much with that order.", "The remaining notes are on the crystal's structure and ground state.", "Without a U, r²SCAN can turn an insulating oxide or halide with moments into a metal.", "r²SCAN can give a metal moments that are too large, or that the real one lacks, and can choose the wrong order."], "caution": "The crystal's structure or ground state is in some doubt; see the notes after the results.", "structure": {"cell": {"a": 3.369, "b": 8.438, "c": 5.153, "beta": 104.47}, "sites": [["Cu", "2a", 0, 0, 0], ["Cu", "4e", 0.302, 0.1418, 0.5516], ["O", "4e", 0.0676, 0.1912, 0.8338], ["O", "4e", 0.4671, 0.0428, 0.2707]], "relaxed_in": "r²SCAN", "starting_structure": "a guess, made by putting other elements into another crystal's structure, and relaxing or resizing it with learned potentials"}, "values": {"plasma_frequency_eV": 1.79, "rms_fermi_velocity_1e5_m_per_s": 1.9, "resistivity_times_mean_free_path_1e-16_ohm_m2": 32.1, "lowest_plasma_frequency_eV": 1.58, "highest_plasma_frequency_eV": 2.07, "resistivity_times_mean_free_path_along_best_axis_1e-16_ohm_m2": 23.7, "resistivity_times_mean_free_path_along_worst_axis_1e-16_ohm_m2": 40.1, "spin_polarisation_of_current_percent": 9}, "ground_state": {"method": "r²SCAN", "program": "dft", "energy_above_hull_meV_per_atom": 0, "magnetic_order": "ferromagnetic", "kind_of_order_is_decided_in_this_method": false}, "notes_on_the_results": {"notes": ["The plasma frequency is 2.07 eV at 6° from c, 1.70 along b and 1.58 at 6° from the normal to the bc plane, with a root mean square of 1.79.", "The resistivity times λ is 23.7 × 10⁻¹⁶ Ω m² at 15° from c, 37.9 along b and 40.1 at 15° from the normal to the bc plane, with a harmonic mean of 32.1.", "The mean plasma frequency is 1.32 eV for the majority spin and 1.21 eV for the minority spin, which add in squares. In these sums the two spins have 0.27 and 0.08 states per eV and atom, with root-mean-square velocities of 1.60 and 2.65 × 10⁵ m/s. With one relaxation time, the current's spin polarisation is 9%, in favour of the majority spin.", "The remaining notes are on the crystal's structure and ground state.", "The magnetic order is undecided, since the lowest states are too close to rank with confidence."]}, "run_times": {"this_property": ["r²SCAN single point with band energies, 3 runs (14 atoms, 624 k-points, spin-polarised): from 34 s (bands at 171 k-points) to 65 s (bands at 320 k-points) on 16 vCPUs, summing to 2.5 min.", "BoltzTraP2, band interpolation and Boltzmann transport, 2 runs (14 atoms, 7 bands): 4 s (171 irreducible k-points) and 5 s (456 irreducible k-points) on 4 vCPUs (AMD EPYC).", "Together these used 40 vCPU-minutes."]}}